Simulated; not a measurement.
{"series": "Single impacts of an atom at 25 eV on Mo(110), with half a layer of O in threefold hollows (2×1), along the normal, aimed at a point 0.1 Å from the highest Mo atom", "what_changes": "the projectile", "about": "These values are gathered from the members' own records, and the series may have further members that aren't given here. A pair of members is compared in the methods that have both. The methods disagree on it if two put it in opposite orders, each by more than any stated margin, and it's otherwise too close to tell if one is within that margin. Signs are counted likewise. A percentage is null where the mean size is within the margin. Agreement between methods doesn't show that they're right.", "quantities": [{"quantity": "the share of its energy that the projectile takes away, in %", "methods_and_checks": ["Each value is from one trajectory of a neutral atom into a slab at rest, by Born–Oppenheimer dynamics in VASP in the functional that is named. It hasn't been checked against measurements. The periodic cells are small, which can change what leaves and the damage. Such cells were tested against much larger ones with Ar, on a learned potential. Where either cell lost an atom off its top, both lost as many in about 70%. The counts of broken bonds differed by 28% of their mean. Bonds are judged by distance."], "members": [{"member": "Ar", "note": "In r²SCAN: The Ar is reflected, and keeps 8.24 eV (32.9% of its energy). Nothing else leaves within 338 fs. No bond is left broken or new.", "r²SCAN": 32.9}, {"member": "Kr", "note": "In r²SCAN: The Kr is reflected, and keeps 3.21 eV (12.9% of its energy). Nothing else leaves within 393 fs. Once relaxed, atoms of the slab that have moved by over 1 Å: 1 O (it began 1.1 Å above the host's top). The furthest move is 2.53 Å. Bonds between its remaining atoms that are broken: 2 Mo–O. New ones: 2 Mo–O (2.05 to 2.06 Å).", "r²SCAN": 12.9}, {"member": "Xe", "note": "In r²SCAN: The Xe is reflected, and keeps 1.41 eV (5.6% of its energy). Nothing else leaves within 678 fs. Once relaxed, atoms of the slab that have moved by over 1 Å: 1 O (it began 1.1 Å above the host's top). The furthest move is 2.53 Å. Bonds between its remaining atoms that are broken: 2 Mo–O. New ones: 2 Mo–O (2.05 to 2.06 Å).", "r²SCAN": 5.6}]}, {"quantity": "the projectile's greatest depth beneath the host's highest atom, in Å", "methods_and_checks": ["Each value is from one trajectory of a neutral atom into a slab at rest, by Born–Oppenheimer dynamics in VASP in the functional that is named. It hasn't been checked against measurements."], "members": [{"member": "Ar", "r²SCAN": -1.45}, {"member": "Kr", "r²SCAN": -1.51}, {"member": "Xe", "r²SCAN": -1.49}]}, {"quantity": "the greatest kinetic energy of any of the slab's atoms, in eV", "methods_and_checks": ["Each value is from one trajectory of a neutral atom into a slab at rest, by Born–Oppenheimer dynamics in VASP in the functional that is named. It hasn't been checked against measurements."], "members": [{"member": "Ar", "r²SCAN": 11.76}, {"member": "Kr", "r²SCAN": 13.6}, {"member": "Xe", "r²SCAN": 12.78}]}, {"quantity": "the potential energy at the step with the greatest force on the projectile, in eV", "methods_and_checks": ["Single points in VASP on structures from one r²SCAN trajectory for each member, counted from the slab at rest and the projectile far away. All the methods share those structures, and what an impact leaves is partly chance, so their agreement doesn't make a jump between members a trend. No such energy has been checked against a measurement."], "members": [{"member": "Ar", "r²SCAN": 17.37, "r²SCAN+rVV10": 17.15, "PBEsol": 16.37, "RPBE": 18.05}, {"member": "Kr", "r²SCAN": 14.78, "r²SCAN+rVV10": 14.52, "PBEsol": 13.79, "RPBE": 15.53}, {"member": "Xe", "r²SCAN": 13.0, "r²SCAN+rVV10": 12.65, "PBEsol": 11.88, "RPBE": 13.66}], "agreement": {"margin": 0.2, "all methods": {"on_each_member's_sign": {"agree": 3, "disagree": 0}, "on_each_pair's_order": {"agree": 3, "disagree": 0}}, "r²SCAN+rVV10 against r²SCAN": {"on_each_member's_sign": {"agree": 3, "disagree": 0}, "on_each_pair's_order": {"agree": 3, "disagree": 0}, "mean_difference": -0.277, "mean_absolute_difference_as_percent_of_the_mean_size": 1.8, "mean_absolute_difference_in_changes_between_members_as_percent_of_their_mean_size": 3.0}, "PBEsol against r²SCAN": {"on_each_member's_sign": {"agree": 3, "disagree": 0}, "on_each_pair's_order": {"agree": 3, "disagree": 0}, "mean_difference": -1.04, "mean_absolute_difference_as_percent_of_the_mean_size": 6.9, "mean_absolute_difference_in_changes_between_members_as_percent_of_their_mean_size": 3.0}, "RPBE against r²SCAN": {"on_each_member's_sign": {"agree": 3, "disagree": 0}, "on_each_pair's_order": {"agree": 3, "disagree": 0}, "mean_difference": 0.697, "mean_absolute_difference_as_percent_of_the_mean_size": 4.6, "mean_absolute_difference_in_changes_between_members_as_percent_of_their_mean_size": 2.1}}}, {"quantity": "the lasting energy of the relaxed slab and of all that left it, in eV", "methods_and_checks": ["Single points in VASP on structures from one r²SCAN trajectory for each member, counted from the slab at rest and the projectile far away. All the methods share those structures, and what an impact leaves is partly chance, so their agreement doesn't make a jump between members a trend. No such energy has been checked against a measurement. The periodic cells are small, which can change what leaves and the damage. Such cells were tested against much larger ones with Ar, on a learned potential. Where either cell lost an atom off its top, both lost as many in about 70%. The counts of broken bonds differed by 28% of their mean. Bonds are judged by distance."], "members": [{"member": "Ar", "note": "No bond is left broken or new."}, {"member": "Kr", "note": "One k-point couples the damage to its periodic images, so each method's value includes +0.17 eV, by which a shifted 2×2 mesh changes r²SCAN's on the same structures.", "r²SCAN": 0.43, "r²SCAN+rVV10": 0.43, "PBEsol": 0.34, "RPBE": 0.37}, {"member": "Xe", "note": "One k-point couples the damage to its periodic images, so each method's value includes +0.17 eV, by which a shifted 2×2 mesh changes r²SCAN's on the same structures.", "r²SCAN": 0.43, "r²SCAN+rVV10": 0.43, "PBEsol": 0.34, "RPBE": 0.36}], "agreement": {"margin": 0.3, "all methods": {"on_each_member's_sign": {"agree": 2, "disagree": 0}, "on_each_pair's_order": {"agree": 0, "disagree": 0, "too_close_to_tell": 1}}, "r²SCAN+rVV10 against r²SCAN": {"on_each_member's_sign": {"agree": 2, "disagree": 0}, "on_each_pair's_order": {"agree": 0, "disagree": 0, "too_close_to_tell": 1}, "mean_difference": 0.0, "mean_absolute_difference_as_percent_of_the_mean_size": 0.0, "mean_absolute_difference_in_changes_between_members_as_percent_of_their_mean_size": null}, "PBEsol against r²SCAN": {"on_each_member's_sign": {"agree": 2, "disagree": 0}, "on_each_pair's_order": {"agree": 0, "disagree": 0, "too_close_to_tell": 1}, "mean_difference": -0.09, "mean_absolute_difference_as_percent_of_the_mean_size": 20.9, "mean_absolute_difference_in_changes_between_members_as_percent_of_their_mean_size": null}, "RPBE against r²SCAN": {"on_each_member's_sign": {"agree": 2, "disagree": 0}, "on_each_pair's_order": {"agree": 0, "disagree": 0, "too_close_to_tell": 1}, "mean_difference": -0.065, "mean_absolute_difference_as_percent_of_the_mean_size": 15.1, "mean_absolute_difference_in_changes_between_members_as_percent_of_their_mean_size": null}}}]}